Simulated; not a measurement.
{"material": "R-3m GeSb₂Te₄(0001) on Cmcm SnSe(010)", "family": "junctions of semiconductors and insulators", "design": {"substrate": "SnSe Cmcm", "film": "GeSb2Te4", "fit": 1}, "method": "One abrupt interface between two stoichiometric slabs in vacuum, at 0 K, with the film strained to the substrate. Indices are on the axes of each space group's standard setting. Each crystal was relaxed beforehand in r²SCAN+rVV10 in VASP. The learned potential PET-MAD ranked its faces and endings, and with D3 chose the arrangement, and but for magnetic metals and some other magnets set the film's thinning and inner displacements and each slab's far face, which DFT holds as they are. r²SCAN+rVV10 in our DFT code (PAW, 480 eV, dipole correction) relaxed up to 6 Å on each side of the interface, and the same atoms of each slab alone, for up to three pairs of endings. The values are those of the pair with the highest work of separation less the cost of its two cuts, which is the potential's less what the bare slabs gain in DFT. Band edges are those of the unstrained bulk crystals in HSE06, plus any spin–orbit shift, lined up by the atoms' potentials in each slab's middle, and followed to the interface along any field there. The spin–orbit shifts of GeSb₂Te₄ are HSE06's own, on that build. They're how far the whole zone's edges move, against the mean potential, when the coupling is turned on. The spin–orbit shifts of SnSe are from r²SCAN in VASP.", "check_against_measurements": {"summary": "The valence offsets were compared with published measurements on 103 pairs, whatever face was measured, and the conduction offsets on 40, many of them derived from measured gaps. They were 0.91 and 0.93 eV off (root mean square). Half of the valence offsets were within 0.38 eV, but 19 missed by over 1 eV, and the worst by 3.9 eV. Sorted afterwards, those with a face that is said to be made neutral by a partly filled plane, or with a warning of a field, did no better than predicting no change, and those with a gap of over 6 eV were about 1.2 eV off. The work and the dipole are unchecked. About a fifth of the library was added after this comparison: most of its magnets, ordered alloys and semimetals, every crystal of over 24 atoms, and those with Pr, Nd or a noble gas.", "properties": {"valence offset": {"bar": "missed, with a mean error in a change of 0.92 eV, against a bar of 0.35 and 1.76 for predicting no change", "least_change_taken_as_resolved": "0.95 eV"}, "conduction offset": {"bar": "missed, with a mean error in a change of 0.70 eV, against a bar of 0.35 and 1.42 for predicting no change", "least_change_taken_as_resolved": "0.95 eV"}}}, "known_limit": "Our DFT code often warns that a k-mesh, which is shifted off Γ, lacks the crystal's symmetry. For 107 bulk crystals with that warning, the HSE06 gaps were within 0.1 eV of VASP's. Its effect on the slabs is untested.", "warnings": ["GeSb₂Te₄ is a small ordered cell, which stands for a crystal whose mixed atoms are usually disordered. Its gap and band edges may differ from a random one's by a few tenths of an eV.", "Nothing tests how far the two crystals would react in time, or whether this interface could be grown. Other faces, endings or oxygen contents can give very different values."], "caution": "Some of these results are doubtful; see the notes after them.", "substrate": {"formula": "SnSe", "space_group": "Cmcm", "lattice_lengths_A": [4.255, 11.738, 4.228], "face": "(010)", "cells_in_the_ending": 1, "outer_planes_before_relaxing": "SnSe, SnSe at 2.8 Å", "on_the_relaxed_bare_face": "each element's outermost atom lies at a depth of 0.0 Å for Sn and 0.3 Å for Se", "hse06_gap_eV": 0.49, "r2scan_rvv10_gap_without_spin_orbit_coupling_eV": 0.32, "spin_orbit_coupling_included": true, "bare_ionisation_energy_eV": 4.43, "bare_electron_affinity_eV": 3.95}, "film": {"formula": "GeSb2Te4", "space_group": "R-3m", "lattice_lengths_A": [4.26, 4.26, 41.25], "face": "(0001)", "cells_in_the_ending": 1, "outer_planes_before_relaxing": "Te, Sb at 1.7 Å", "on_the_relaxed_bare_face": "each element's outermost atom lies at a depth of 0.0 Å for Te, 1.7 Å for Sb and 5.5 Å for Ge", "note": "The lattice lengths are the unstrained crystal's, and the bare levels the strained film's.", "hse06_gap_eV": 0.12, "r2scan_rvv10_gap_without_spin_orbit_coupling_eV": 0.31, "spin_orbit_coupling_included": true, "bare_ionisation_energy_eV": 4.49, "bare_electron_affinity_eV": 4.37}, "fit": "6 cells of GeSb₂Te₄(0001) on 5 of SnSe(010), with [1-210] along [001], in 90.0 Å² and 164 atoms; the film is strained by −0.7% and −3.9% in the plane and +2.5% along its normal", "values": {"valence_offset_eV": -0.03, "conduction_offset_eV": -0.39, "work_of_separation_J_per_m2": 0.36, "shortest_distance_across_A": 3.43, "interface_dipole_eV": 0.02, "alignment": "between types I and II, as the two valence edges are nearly level"}, "standard_errors": {}, "definitions": {"valence_offset_eV": "The film's valence edge less the substrate's.", "conduction_offset_eV": "The film's conduction edge less the substrate's.", "work_of_separation_J_per_m2": "The energy to part the interface into two relaxed slabs, with the film still strained.", "shortest_distance_across_A": "The shortest distance between an atom of the substrate and one of the film.", "interface_dipole_eV": "How far joining raises the film's levels against the substrate's, from where a common vacuum level puts them."}, "search": ["the learned potential PET-MAD, with D3's dispersion, relaxed 32 placings, and has a work of separation of 0.35 J/m² for this one", "SnSe ends, before relaxing and in one cell of its face, in SnSe, SnSe at 2.8 Å", "GeSb₂Te₄ ends, before relaxing and in one cell of its face, in Te, Sb at 1.7 Å"], "other_endings": [], "bonding": "shortest distance across 3.43 Å (Te–Sn, the film's atom first); contacts within 1.17 times their covalent radii and 0.7 Å of both atoms' shortest: none", "structure": {"cell_A": [[4.228, 0.0, 0.0], [0.0, 21.276, 0.0], [0.0, 0.0, 64.0]], "symbols": "Sn Se Se Sn Sn Se Se Sn Sn Se Se Sn Sn Se Se Sn Sn Se Se Sn Sn Se Se Sn Sn Se Se Sn Sn Se Se Sn Sn Se Se Sn Sn Se Se Sn Sn Se Se Sn Sn Se Se Sn Sn Se Se Sn Sn Se Se Sn Sn Se Se Sn Sn Se Se Sn Sn Se Se Sn Sn Se Se Sn Sn Se Se Sn Sn Se Se Sn Te Sb Te Ge Te Sb Te Te Sb Te Ge Te Sb Te Te Sb Te Ge Te Sb Te Te Sb Te Ge Te Sb Te Te Sb Te Ge Te Sb Te Te Sb Te Ge Te Sb Te Te Sb Te Ge Te Sb Te Te Sb Te Ge Te Sb Te Te Sb Te Ge Te Sb Te Te Sb Te Ge Te Sb Te Te Sb Te Ge Te Sb Te Te Sb Te Ge Te Sb Te", "substrate_atoms": 80, "positions_from_the_learned_potential_A": [[0.92, 21.11, 7.47], [3.19, 2.06, 7.72], [1.07, 21.2, 10.17], [3.02, 1.94, 10.42], [1.06, 2.13, 13.41], [3.17, 0.0, 13.65], [1.06, 2.13, 16.11], [3.17, 0.0, 16.36], [1.06, 0.0, 19.28], [3.17, 2.13, 19.52], [1.06, 0.0, 21.98], [3.17, 2.13, 22.23], [1.16, 2.57, 25.23], [3.27, 4.43, 25.5], [1.16, 2.26, 27.93], [3.28, 0.36, 28.04], [0.92, 4.09, 7.47], [3.19, 6.31, 7.72], [1.07, 4.18, 10.17], [3.02, 6.19, 10.42], [1.06, 6.38, 13.41], [3.17, 4.26, 13.65], [1.06, 6.38, 16.11], [3.17, 4.26, 16.36], [1.06, 4.26, 19.28], [3.17, 6.38, 19.52], [1.06, 4.26, 21.98], [3.17, 6.38, 22.23], [1.17, 6.8, 25.21], [3.27, 8.67, 25.41], [1.16, 6.58, 27.94], [3.29, 4.68, 28.23], [0.92, 8.34, 7.47], [3.19, 10.57, 7.72], [1.07, 8.43, 10.17], [3.02, 10.45, 10.42], [1.06, 10.64, 13.41], [3.17, 8.51, 13.65], [1.06, 10.64, 16.11], [3.17, 8.51, 16.36], [1.06, 8.51, 19.28], [3.17, 10.64, 19.52], [1.06, 8.51, 21.98], [3.17, 10.64, 22.23], [1.16, 11.09, 25.13], [3.27, 12.94, 25.42], [1.16, 10.82, 27.82], [3.29, 8.93, 28.12], [0.92, 12.6, 7.47], [3.19, 14.82, 7.72], [1.07, 12.69, 10.17], [3.02, 14.71, 10.42], [1.06, 14.89, 13.41], [3.17, 12.77, 13.65], [1.06, 14.89, 16.11], [3.17, 12.77, 16.36], [1.06, 12.77, 19.28], [3.17, 14.89, 19.52], [1.06, 12.77, 21.98], [3.17, 14.89, 22.23], [1.16, 15.33, 25.23], [3.27, 17.19, 25.48], [1.16, 15.04, 27.94], [3.28, 13.14, 28.16], [0.92, 16.85, 7.47], [3.19, 19.08, 7.72], [1.07, 16.94, 10.17], [3.02, 18.96, 10.42], [1.06, 19.15, 13.41], [3.17, 17.02, 13.65], [1.06, 19.15, 16.11], [3.17, 17.02, 16.36], [1.06, 17.02, 19.28], [3.17, 19.15, 19.52], [1.06, 17.02, 21.98], [3.17, 19.15, 22.23], [1.16, 19.57, 25.17], [3.27, 0.17, 25.31], [1.16, 19.34, 27.89], [3.29, 17.43, 28.2], [1.19, 20.61, 56.53], [3.31, 0.49, 54.79], [1.19, 1.64, 52.73], [1.19, 20.52, 51.04], [3.31, 0.41, 49.31], [3.31, 19.32, 47.25], [1.19, 20.48, 45.51], [3.31, 0.45, 42.46], [1.19, 1.62, 40.71], [1.19, 20.53, 38.66], [3.3, 0.42, 36.94], [3.31, 19.3, 35.23], [1.2, 20.45, 33.19], [3.31, 0.34, 31.44], [3.31, 17.07, 56.53], [1.19, 18.22, 54.79], [3.31, 19.38, 52.73], [3.3, 16.97, 51.04], [1.19, 18.14, 49.31], [1.19, 15.77, 47.25], [3.31, 16.93, 45.51], [1.19, 18.18, 42.46], [3.3, 19.35, 40.71], [3.31, 16.98, 38.66], [1.19, 18.15, 36.94], [1.19, 15.75, 35.24], [3.31, 16.91, 33.19], [1.19, 18.05, 31.44], [1.19, 13.52, 56.53], [3.31, 14.68, 54.79], [1.19, 15.83, 52.73], [1.19, 13.42, 51.04], [3.31, 14.59, 49.31], [3.31, 12.23, 47.25], [1.19, 13.39, 45.51], [3.31, 14.64, 42.46], [1.19, 15.8, 40.71], [1.19, 13.43, 38.66], [3.3, 14.61, 36.94], [3.3, 12.21, 35.23], [1.19, 13.36, 33.17], [3.3, 14.53, 31.44], [3.31, 9.97, 56.53], [1.19, 11.13, 54.79], [3.31, 12.28, 52.73], [3.3, 9.88, 51.04], [1.19, 11.05, 49.31], [1.19, 8.68, 47.25], [3.31, 9.84, 45.51], [1.19, 11.09, 42.46], [3.3, 12.26, 40.71], [3.31, 9.89, 38.66], [1.19, 11.06, 36.94], [1.19, 8.66, 35.24], [3.31, 9.81, 33.18], [1.19, 10.97, 31.44], [1.19, 6.43, 56.53], [3.31, 7.58, 54.79], [1.19, 8.74, 52.73], [1.19, 6.33, 51.04], [3.31, 7.5, 49.31], [3.31, 5.13, 47.25], [1.19, 6.29, 45.51], [3.31, 7.55, 42.46], [1.19, 8.71, 40.71], [1.19, 6.34, 38.66], [3.3, 7.51, 36.94], [3.31, 5.11, 35.24], [1.2, 6.27, 33.18], [3.31, 7.4, 31.44], [3.31, 2.88, 56.53], [1.19, 4.04, 54.79], [3.31, 5.19, 52.73], [3.3, 2.79, 51.04], [1.19, 3.96, 49.31], [1.19, 1.59, 47.25], [3.31, 2.75, 45.51], [1.19, 4.0, 42.46], [3.3, 5.17, 40.71], [3.31, 2.8, 38.66], [1.19, 3.97, 36.94], [1.19, 1.57, 35.24], [3.32, 2.74, 33.18], [1.2, 3.89, 31.44]], "relaxed_positions_A": [[0.92, 21.11, 7.47], [3.19, 2.06, 7.72], [1.07, 21.2, 10.17], [3.02, 1.94, 10.42], [1.06, 2.13, 13.41], [3.17, 0.0, 13.65], [1.06, 2.13, 16.11], [3.17, 0.0, 16.36], [1.06, 0.0, 19.28], [3.17, 2.13, 19.52], [1.06, 0.0, 21.98], [3.17, 2.13, 22.23], [1.15, 2.53, 25.21], [3.26, 4.42, 25.52], [1.14, 2.28, 27.92], [3.26, 0.34, 28.01], [0.92, 4.09, 7.47], [3.19, 6.31, 7.72], [1.07, 4.18, 10.17], [3.02, 6.19, 10.42], [1.06, 6.38, 13.41], [3.17, 4.26, 13.65], [1.06, 6.38, 16.11], [3.17, 4.26, 16.36], [1.06, 4.26, 19.28], [3.17, 6.38, 19.52], [1.06, 4.26, 21.98], [3.17, 6.38, 22.23], [1.15, 6.75, 25.22], [3.26, 8.66, 25.42], [1.15, 6.56, 27.95], [3.27, 4.63, 28.23], [0.92, 8.34, 7.47], [3.19, 10.57, 7.72], [1.07, 8.43, 10.17], [3.02, 10.45, 10.42], [1.06, 10.64, 13.41], [3.17, 8.51, 13.65], [1.06, 10.64, 16.11], [3.17, 8.51, 16.36], [1.06, 8.51, 19.28], [3.17, 10.64, 19.52], [1.06, 8.51, 21.98], [3.17, 10.64, 22.23], [1.14, 11.03, 25.1], [3.25, 12.93, 25.43], [1.14, 10.81, 27.8], [3.26, 8.9, 28.11], [0.92, 12.6, 7.47], [3.19, 14.82, 7.72], [1.07, 12.69, 10.17], [3.02, 14.71, 10.42], [1.06, 14.89, 13.41], [3.17, 12.77, 13.65], [1.06, 14.89, 16.11], [3.17, 12.77, 16.36], [1.06, 12.77, 19.28], [3.17, 14.89, 19.52], [1.06, 12.77, 21.98], [3.17, 14.89, 22.23], [1.14, 15.27, 25.22], [3.26, 17.17, 25.5], [1.15, 15.04, 27.94], [3.26, 13.1, 28.15], [0.92, 16.85, 7.47], [3.19, 19.08, 7.72], [1.07, 16.94, 10.17], [3.02, 18.96, 10.42], [1.06, 19.15, 13.41], [3.17, 17.02, 13.65], [1.06, 19.15, 16.11], [3.17, 17.02, 16.36], [1.06, 17.02, 19.28], [3.17, 19.15, 19.52], [1.06, 17.02, 21.98], [3.17, 19.15, 22.23], [1.14, 19.51, 25.16], [3.25, 0.16, 25.31], [1.15, 19.32, 27.88], [3.27, 17.39, 28.2], [1.19, 20.61, 56.52], [3.31, 0.49, 54.78], [1.19, 1.64, 52.72], [1.19, 20.52, 51.03], [3.31, 0.41, 49.3], [3.31, 19.32, 47.25], [1.19, 20.48, 45.5], [3.31, 0.45, 42.45], [1.19, 1.62, 40.71], [1.19, 20.53, 38.66], [3.31, 0.42, 36.93], [3.31, 19.31, 35.23], [1.19, 20.44, 33.2], [3.31, 0.33, 31.44], [3.31, 17.07, 56.52], [1.19, 18.22, 54.78], [3.31, 19.37, 52.72], [3.31, 16.97, 51.03], [1.19, 18.14, 49.3], [1.19, 15.77, 47.25], [3.31, 16.93, 45.5], [1.2, 18.18, 42.45], [3.3, 19.35, 40.71], [3.31, 16.98, 38.66], [1.19, 18.15, 36.93], [1.19, 15.76, 35.23], [3.31, 16.89, 33.18], [1.19, 18.06, 31.44], [1.19, 13.52, 56.52], [3.31, 14.68, 54.78], [1.19, 15.83, 52.72], [1.19, 13.42, 51.03], [3.31, 14.59, 49.3], [3.31, 12.23, 47.25], [1.19, 13.39, 45.5], [3.31, 14.64, 42.45], [1.19, 15.8, 40.71], [1.19, 13.43, 38.66], [3.31, 14.61, 36.93], [3.31, 12.22, 35.2], [1.19, 13.35, 33.15], [3.31, 14.54, 31.41], [3.31, 9.97, 56.52], [1.19, 11.13, 54.78], [3.31, 12.28, 52.72], [3.31, 9.88, 51.03], [1.19, 11.05, 49.3], [1.19, 8.68, 47.25], [3.31, 9.84, 45.5], [1.2, 11.09, 42.45], [3.3, 12.26, 40.71], [3.31, 9.89, 38.66], [1.19, 11.06, 36.93], [1.19, 8.67, 35.22], [3.31, 9.8, 33.17], [1.2, 10.97, 31.41], [1.19, 6.43, 56.52], [3.31, 7.58, 54.78], [1.19, 8.74, 52.72], [1.19, 6.33, 51.03], [3.31, 7.5, 49.3], [3.31, 5.13, 47.25], [1.19, 6.29, 45.5], [3.31, 7.55, 42.45], [1.19, 8.71, 40.71], [1.19, 6.34, 38.66], [3.31, 7.51, 36.93], [3.31, 5.12, 35.23], [1.19, 6.24, 33.17], [3.31, 7.41, 31.41], [3.31, 2.88, 56.52], [1.19, 4.04, 54.78], [3.31, 5.19, 52.72], [3.31, 2.79, 51.03], [1.19, 3.96, 49.3], [1.19, 1.59, 47.25], [3.31, 2.75, 45.5], [1.2, 4.0, 42.45], [3.3, 5.17, 40.71], [3.31, 2.8, 38.66], [1.19, 3.97, 36.93], [1.19, 1.58, 35.22], [3.31, 2.72, 33.17], [1.19, 3.89, 31.41]], "largest_force_eV_per_A": 0.02}, "notes_on_the_results": {"warnings": ["Spin–orbit coupling may close or invert GeSb₂Te₄'s gap, so its edges may be out by a few tenths of an eV.", "The comparison with measurements had no search of the whole zone, and took every spin–orbit shift from r²SCAN, so it doesn't test how the edges of GeSb₂Te₄ are found here."]}, "run_times": ["structure search with the learned potential PET-MAD and D3 (164 atoms): 190 s on 16 vCPUs (AMD EPYC).", "r²SCAN+rVV10 potentials and edges of a bulk crystal in our DFT code, 2 runs (4 to 7 atoms): 6 to 18 s each on 16 vCPUs (AMD EPYC, Intel Xeon).", "HSE06 band edges of a bulk crystal in our DFT code, 2 runs (4 to 7 atoms): 9 to 31 s each on 16 vCPUs (AMD EPYC).", "r²SCAN+rVV10 relaxation of a slab in our DFT code, 3 runs (80 to 164 atoms): 232 to 980 s each on 16 vCPUs (AMD EPYC).", "r²SCAN+rVV10 single point of a slab in our DFT code (164 atoms): 565 s on 60 vCPUs (AMD EPYC).", "r²SCAN+rVV10 single point of a slab in our DFT code, 2 runs (80 to 84 atoms): 157 to 162 s each on 16 vCPUs (AMD EPYC).", "HSE06 band edges of SnSe, at listed points and over the zone, in our DFT code (4 atoms): 21 s on 16 vCPUs (Intel Xeon).", "HSE06 band edges of GeSb₂Te₄, at listed points and over the zone, in our DFT code (7 atoms): 35 s on 16 vCPUs (Intel Xeon).", "HSE06 band edges of GeSb₂Te₄ over the zone, without and with spin–orbit coupling, each started from r²SCAN, in our DFT code (7 atoms): 131 s on 16 vCPUs (Intel Xeon)."]}